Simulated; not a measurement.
{"formula": "La3MoC3", "space_group": "Cmcm", "property": "orbital make-up of the electronic states", "method": {"name": "r²SCAN, with Löwdin's projections of the states", "program": "our DFT code", "known_error": "In our tests on 61 crystals, our DFT code and VASP agreed within 0.05 eV on a centre and 1 point on a share nine times in ten, but another choice of orbitals often changes a share by 10 to 60% of itself, and typically moves a centre by 0.1 eV, or by 0.3 for an early metal's d and 0.7 for a metal's p."}, "notes": ["Our DFT code projects the states on free atoms' orbitals, made orthogonal by Löwdin's method, and our own script averages over energy, so counts and shares are approximate.", "A shell's centre is the mean energy of the middle 80% of its filled states, over all its element's atoms, and its marks are the means around their 10% and 90% points. Its count includes its share of the bonds, so a formally empty shell has one too.", "Energies are from the Fermi level, and states are counted down to −12 eV, or −17 for La 5d, Mo 4d and C 2p. A shell may have gaps between its marks, so its centre is a mean and needn't be a level. Weight in a distant band can pull a mark far out, and the centre too.", "Densities of states are of both spins, and are converged to about 5%, except beside narrow peaks and in dips. Those at the Fermi level are averaged over about 0.1 eV, so beside a steep edge they take in its tail.", "The rest of the states lies in shells that aren't named, such as most elements' outer s, or in no orbital, as between the atoms. Most metals' empty p shells aren't projected on, so their neighbours' counts and shares take in part of that weight.", "The d shell of La is wide enough to take in part of the neighbours' states, so its weight in the filled states and at the Fermi level can be too high.", "The f shell of La is empty in the free atom, so its count is mixed in from other states, and its weight in the filled states and at the Fermi level depends much on the projection."], "structure": {"cell": {"a": 9.071, "b": 11.039, "c": 5.616}, "sites": [["La", "4c", 0, 0.1134, 0.25], ["La", "8g", 0.2046, 0.3828, 0.25], ["Mo", "4c", 0, 0.696, 0.25], ["C", "4c", 0, 0.8753, 0.25], ["C", "8g", 0.1951, 0.6205, 0.25]], "relaxed_in": "r²SCAN", "starting_structure": "a guess, made by putting other elements into a structure that a learned potential had relaxed, and scaling its cell"}, "values": {"filled_shells": {"La 5d": {"electrons_per_atom": 2.0, "centre_eV": null, "lower_mark_eV": null, "upper_mark_eV": -0.7}, "La 4f": {"electrons_per_atom": 0.2, "centre_eV": -1.98, "lower_mark_eV": -5.9, "upper_mark_eV": -0.7}, "Mo 4d": {"electrons_per_atom": 4.9, "centre_eV": null, "lower_mark_eV": null, "upper_mark_eV": -1.3}, "C 2p": {"electrons_per_atom": 3.2, "centre_eV": -2.3, "lower_mark_eV": -3.5, "upper_mark_eV": -1.1}}, "states_at_the_fermi_level_per_eV_per_atom": 0.27, "mean_states_per_eV_per_atom_in_ranges_from_the_fermi_level": {"−1.5 to 0 eV": 0.54, "−0.3 to 0 eV": 0.24, "0 to 0.3 eV": 0.38, "0 to 1.5 eV": 0.62}, "shares_at_the_fermi_level_percent": {"La 5d": 60, "Mo 4d": 15, "C 2p": 13, "La 4f": 5, "the rest": 6}, "states_at_the_fermi_level_per_eV_per_atom_of_its_element": {"La 5d": 0.39, "La 4f": 0.034, "Mo 4d": 0.29, "C 2p": 0.081}}, "ground_state": {"method": "r²SCAN", "program": "our DFT code", "energy_above_hull_meV_per_atom": 24, "magnetic_order": "none"}, "notes_on_the_results": {"notes": ["Part of La 5d lies far down, among the s bands, which pull its lower mark down to −8.4 eV, and can pull its centre too, which comes out at −2.55 eV, so neither is given as a value.", "Part of Mo 4d lies far down, among the s bands, which pull its lower mark down to −7.1 eV, and can pull its centre too, which comes out at −2.85 eV, so neither is given as a value.", "Within 1.5 eV of the Fermi level the density of states, per eV and atom and averaged over about 0.1 eV, is highest (1.27) at −1.45 eV. It stays above half of that from −2.12 to −0.98 eV, which reaches beyond those 1.5 eV. Within 1.5 eV of the Fermi level it is lowest (0.19) at −0.55 eV."]}, "run_times": {"this_property": ["Our DFT code, r²SCAN single point with density of states (14 atoms, 175 k-points, 1,200-point k-mesh for the density of states): 45 s on 16 vCPUs (AMD EPYC)."]}}